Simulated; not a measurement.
{"formula": "Zr5Ir2", "space_group": "C2/c", "property": "orbital make-up of the electronic states", "method": {"name": "r²SCAN, with Löwdin's projections of the states", "program": "our DFT code", "known_error": "In our tests on 61 crystals, our DFT code and VASP agreed within 0.05 eV on a centre and 1 point on a share nine times in ten, but another choice of orbitals often changes a share by 10 to 60% of itself, and typically moves a centre by 0.1 eV, or by 0.3 for an early metal's d and 0.7 for a metal's p."}, "notes": ["Our DFT code projects the states on free atoms' orbitals, made orthogonal by Löwdin's method, and our own script averages over energy, so counts and shares are approximate.", "A shell's centre is the mean energy of the middle 80% of its filled states, over all its element's atoms, and its marks are the means around their 10% and 90% points. Its count includes its share of the bonds, so a formally empty shell has one too.", "Energies are from the Fermi level, and states are counted down to −12 eV, or −17 for Zr 4d. A shell may have gaps between its marks, so its centre is a mean and needn't be a level. Weight in a distant band can pull a mark far out, and the centre too.", "Densities of states are of both spins, and are converged to about 5%, except beside narrow peaks and in dips. Those at the Fermi level are averaged over about 0.1 eV, so beside a steep edge they take in its tail.", "The rest of the states lies in shells that aren't named, such as most elements' outer s, or in no orbital, as between the atoms. Most metals' empty p shells aren't projected on, so their neighbours' counts and shares take in part of that weight.", "These states are calculated without spin–orbit coupling, which would split Ir 5d."], "structure": {"cell": {"a": 15.271, "b": 6.158, "c": 6.467, "beta": 95.28}, "sites": [["Zr", "4e", 0, 0.0547, 0.25], ["Zr", "8f", 0.0919, 0.3794, 0.9402], ["Zr", "8f", 0.2234, 0.067, 0.2966], ["Ir", "8f", 0.1127, 0.2123, 0.5649]], "relaxed_in": "r²SCAN", "starting_structure": "a guess, made by putting other elements into a known structure and scaling its cell"}, "values": {"filled_shells": {"Zr 4d": {"electrons_per_atom": 3.0, "centre_eV": -2.12, "lower_mark_eV": -4.3, "upper_mark_eV": -0.3}, "Ir 5d": {"electrons_per_atom": 7.9, "centre_eV": -3.55, "lower_mark_eV": -4.2, "upper_mark_eV": -2.4}}, "states_at_the_fermi_level_per_eV_per_atom": 0.68, "mean_states_per_eV_per_atom_in_ranges_from_the_fermi_level": {"−1.5 to 0 eV": 0.87, "−0.3 to 0 eV": 0.88, "0 to 0.3 eV": 0.7, "0 to 1.5 eV": 1.12}, "shares_at_the_fermi_level_percent": {"Zr 4d": 73, "Ir 5d": 9, "the rest": 18}, "states_at_the_fermi_level_per_eV_per_atom_of_its_element": {"Zr 4d": 0.69, "Ir 5d": 0.21}}, "ground_state": {"method": "r²SCAN", "program": "our DFT code", "energy_above_hull_meV_per_atom": 82, "magnetic_order": "none"}, "notes_on_the_results": {"notes": ["Within 1.5 eV of the Fermi level the density of states, per eV and atom and averaged over about 0.1 eV, is highest (1.44) at +0.95 eV. Within 1.5 eV of the Fermi level it is lowest (0.46) at the lower end of that range."]}, "run_times": {"this_property": ["Our DFT code, r²SCAN single point with density of states (14 atoms, 6×6×6 k-mesh, 1,440-point k-mesh for the density of states): 2.1 min on 16 vCPUs (Intel Xeon)."]}}